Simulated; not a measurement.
{"formula": "Sc5GaSb2", "space_group": "I4/mcm", "property": "plasma frequency and Fermi velocity", "method": {"name": "r²SCAN", "program": "The DFT code and BoltzTraP2 26.3.1", "known_error": "In our tests on 28 metals, its plasma frequencies missed the measured ones by 13% in the median and were mostly too high, most of all in the magnets Fe and FeSn, at 1.7 and 2.6 times the measured."}, "notes": ["BoltzTraP2 interpolated the bands from 430 irreducible k-points. The sums over the Fermi surface are at 300 K, without spin–orbit coupling. The plasma frequency is Drude's, unscreened. All electrons are taken to have one mean free path λ, which isn't calculated. Correlations that make electrons heavier are left out.", "These are the figures of the magnetic order that is given, and can change much with that order.", "The remaining notes are on the crystal's structure and ground state.", "r²SCAN can give a metal moments that are too large, or that the real one lacks, and can choose the wrong order."], "structure": {"cell": {"a": 11.131, "c": 5.687}, "sites": [["Sc", "4b", 0, 0.5, 0.25], ["Sc", "16k", 0.0767, 0.2118, 0], ["Ga", "4a", 0, 0, 0.25], ["Sb", "8h", 0.1615, 0.6615, 0]], "relaxed_in": "r²SCAN", "starting_structure": "a guess, made by putting other elements into another crystal's structure, and relaxing or resizing it with learned potentials"}, "values": {"plasma_frequency_eV": 2.24, "rms_fermi_velocity_1e5_m_per_s": 2.73, "resistivity_times_mean_free_path_1e-16_ohm_m2": 28.9, "lowest_plasma_frequency_eV": 1.56, "highest_plasma_frequency_eV": 3.2, "resistivity_times_mean_free_path_along_best_axis_1e-16_ohm_m2": 15.1, "resistivity_times_mean_free_path_along_worst_axis_1e-16_ohm_m2": 52.8, "spin_polarisation_of_current_percent": 3}, "ground_state": {"method": "r²SCAN", "program": "dft", "energy_above_hull_meV_per_atom": 0, "magnetic_order": "ferromagnetic"}, "notes_on_the_results": {"notes": ["The plasma frequency is 1.56 eV in the ab plane and 3.20 along c, with a root mean square of 2.24.", "The resistivity times λ is 52.8 × 10⁻¹⁶ Ω m² in the ab plane and 15.1 along c, with a harmonic mean of 28.9.", "The mean plasma frequency is 1.61 eV for the majority spin and 1.56 eV for the minority spin, which add in squares. In these sums the two spins have 0.34 and 0.23 states per eV and atom, with root-mean-square velocities of 2.52 and 3.02 × 10⁵ m/s. With one relaxation time, the current's spin polarisation is 3%, in favour of the majority spin."]}, "run_times": {"this_property": ["r²SCAN single point with band energies, 7 runs (16 atoms, 320 k-points, spin-polarised): from 49 s (bands at 78 k-points) to 2.2 min (bands at 430 k-points) on 16 vCPUs (AMD EPYC), summing to 10 min.", "BoltzTraP2, band interpolation and Boltzmann transport, 4 runs (16 atoms, 16 bands): from 4 s (36 irreducible k-points) to 6 s (430 irreducible k-points) on 4 vCPUs, summing to 22 s.", "Together these used 2.8 vCPU-hours."]}}